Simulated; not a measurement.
{"formula": "YPtB4", "space_group": "I4/mmm", "property": "Bader charges", "method": {"name": "r²SCAN, with Bader's analysis of the density", "program": "our DFT code", "known_error": "In our tests on over 100 crystals, our DFT code's and VASP's mean charges of an element differed by 0.01 e in the median, and by about 0.3 e at most, in perchlorates, where our DFT code's match a calculation with all the electrons."}, "notes": ["A Bader charge is not an oxidation state: in a salt it's usually smaller, and in an alloy it also counts how the atoms share the space.", "Our own script averages the atoms' charges, and gives any maximum of the density on a bond between two like atoms of a non-metal or metalloid to those atoms.", "Electrons between the atoms, as in an electride, count as an atom's unless the density has a maximum there.", "The values leave out spin–orbit coupling."], "structure": {"cell": {"a": 7.868, "c": 8.599}, "sites": [["Y", "4d", 0, 0.5, 0.25], ["Y", "4e", 0, 0, 0.2946], ["Pt", "8i", 0.2417, 0, 0], ["B", "16l", 0.2366, 0.3931, 0], ["B", "16m", 0.2399, 0.2399, 0.1533]], "relaxed_in": "r²SCAN", "starting_structure": "a guess, made by putting other elements into another crystal's structure, and relaxing or resizing it with learned potentials"}, "values": {"mean_charges_e": {"Y": 1.9, "Pt": -0.78, "B": -0.28}, "mean_basin_volumes_Å3": {"Y": 13.6, "Pt": 18.3, "B": 8.7}}, "ground_state": {"method": "r²SCAN", "program": "our DFT code", "energy_above_hull_meV_per_atom": 0, "magnetic_order": "none"}, "run_times": {"this_property": ["Our DFT code, r²SCAN single point with Bader charges (24 atoms, 7×7×7 k-mesh): 16 s on 16 vCPUs (AMD EPYC)."]}}